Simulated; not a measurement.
{"material": "P4/nmm BiOF(001) on Fm-3m GeTe(100)", "family": "junctions of semiconductors and insulators", "design": {"substrate": "GeTe Fm-3m", "film": "BiOF", "fit": 1}, "method": "One abrupt interface between two stoichiometric slabs in vacuum, at 0 K, with the film strained to the substrate. Indices are on the axes of each space group's standard setting. Each crystal was relaxed beforehand in r²SCAN+rVV10 in VASP. The learned potential PET-MAD ranked its faces and endings, and with D3 chose the arrangement, and but for magnetic metals and some other magnets set the film's thinning and inner displacements and each slab's far face, which DFT holds as they are. r²SCAN+rVV10 in our DFT code (PAW, 480 eV, dipole correction) relaxed up to 6 Å on each side of the interface, and the same atoms of each slab alone, for up to three pairs of endings. The values are those of the pair with the highest work of separation less the cost of its two cuts, which is the potential's less what the bare slabs gain in DFT. Band edges are those of the unstrained bulk crystals in HSE06, plus any spin–orbit shift, lined up by the atoms' potentials in each slab's middle, and followed to the interface along any field there. The spin–orbit shifts of GeTe and BiOF are HSE06's own, on that build. They're how far the whole zone's edges move, against the mean potential, when the coupling is turned on.", "check_against_measurements": {"summary": "The valence offsets were compared with published measurements on 103 pairs, whatever face was measured, and the conduction offsets on 40, many of them derived from measured gaps. They were 0.91 and 0.93 eV off (root mean square). Half of the valence offsets were within 0.38 eV, but 19 missed by over 1 eV, and the worst by 3.9 eV. Sorted afterwards, those with a face that is said to be made neutral by a partly filled plane, or with a warning of a field, did no better than predicting no change, and those with a gap of over 6 eV were about 1.2 eV off. The work and the dipole are unchecked. About a fifth of the library was added after this comparison: most of its magnets, ordered alloys and semimetals, every crystal of over 24 atoms, and those with Pr, Nd or a noble gas.", "properties": {"valence offset": {"bar": "missed, with a mean error in a change of 0.92 eV, against a bar of 0.35 and 1.76 for predicting no change", "least_change_taken_as_resolved": "0.95 eV"}, "conduction offset": {"bar": "missed, with a mean error in a change of 0.70 eV, against a bar of 0.35 and 1.42 for predicting no change", "least_change_taken_as_resolved": "0.95 eV"}}}, "known_limit": "Our DFT code often warns that a k-mesh, which is shifted off Γ, lacks the crystal's symmetry. For 107 bulk crystals with that warning, the HSE06 gaps were within 0.1 eV of VASP's. Its effect on the slabs is untested.", "warnings": ["Nothing tests how far the two crystals would react in time, or whether this interface could be grown. Other faces, endings or oxygen contents can give very different values."], "caution": "Some of these results are doubtful; see the notes after them.", "substrate": {"formula": "GeTe", "space_group": "Fm-3m", "lattice_lengths_A": [5.945, 5.945, 5.945], "face": "(100)", "cells_in_the_ending": 1, "outer_planes_before_relaxing": "GeTe, GeTe at 3.0 Å", "on_the_relaxed_bare_face": "each element's outermost atom lies at a depth of 0.0 Å for Te and 0.2 Å for Ge", "hse06_gap_eV": 0.26, "r2scan_rvv10_gap_without_spin_orbit_coupling_eV": 0.12, "spin_orbit_coupling_included": true, "bare_ionisation_energy_eV": 4.27, "bare_electron_affinity_eV": 4.01}, "film": {"formula": "BiOF", "space_group": "P4/nmm", "lattice_lengths_A": [3.729, 3.729, 6.179], "face": "(001)", "cells_in_the_ending": 1, "outer_planes_before_relaxing": "F, Bi at 0.8 Å, O₂ at 2.1 Å", "on_the_relaxed_bare_face": "each element's outermost atom lies at a depth of 0.0 Å for F, 0.8 Å for Bi and 2.1 Å for O", "note": "The lattice lengths are the unstrained crystal's, and the bare levels the strained film's.", "hse06_gap_eV": 4.09, "r2scan_rvv10_gap_without_spin_orbit_coupling_eV": 3.78, "spin_orbit_coupling_included": true, "bare_ionisation_energy_eV": 7.46, "bare_electron_affinity_eV": 3.38}, "fit": "5 cells of BiOF(001) on 4 of GeTe(100), with [2-10] along [011], in 70.7 Å² and 154 atoms; the film is strained by +0.8% and +0.8% in the plane and −0.7% along its normal", "values": {"valence_offset_eV": -3.21, "conduction_offset_eV": 0.62, "work_of_separation_J_per_m2": 0.38, "shortest_distance_across_A": 2.77, "interface_dipole_eV": -0.01, "alignment": "straddling (type I), with the lower conduction edge in GeTe and the higher valence edge in GeTe"}, "standard_errors": {}, "definitions": {"valence_offset_eV": "The film's valence edge less the substrate's.", "conduction_offset_eV": "The film's conduction edge less the substrate's.", "work_of_separation_J_per_m2": "The energy to part the interface into two relaxed slabs, with the film still strained.", "shortest_distance_across_A": "The shortest distance between an atom of the substrate and one of the film.", "interface_dipole_eV": "How far joining raises the film's levels against the substrate's, from where a common vacuum level puts them."}, "search": ["the learned potential PET-MAD, with D3's dispersion, relaxed 32 placings, and has a work of separation of 0.40 J/m² for this one", "GeTe ends, before relaxing and in one cell of its face, in GeTe, GeTe at 3.0 Å", "BiOF ends, before relaxing and in one cell of its face, in F, Bi at 0.8 Å, O₂ at 2.1 Å"], "other_endings": [], "bonding": "shortest distance across 2.77 Å (F–Ge, the film's atom first); contacts within 1.17 times their covalent radii and 0.7 Å of both atoms' shortest: none", "structure": {"cell_A": [[8.407, 0.0, 0.0], [0.0, 8.407, 0.0], [0.0, 0.0, 53.76]], "symbols": "Ge Te Ge Te Ge Te Ge Te Ge Te Ge Te Ge Te Ge Te Ge Te Ge Te Ge Te Ge Te Ge Te Ge Te Ge Te Ge Te Ge Te Ge Te Ge Te Ge Te Ge Te Ge Te Ge Te Ge Te Ge Te Ge Te Ge Te Ge Te Ge Te Ge Te Ge Te Ge Te F Bi O O Bi F F Bi O O Bi F F Bi O O Bi F F Bi O O Bi F F Bi O O Bi F F Bi O O Bi F F Bi O O Bi F F Bi O O Bi F F Bi O O Bi F F Bi O O Bi F F Bi O O Bi F F Bi O O Bi F F Bi O O Bi F F Bi O O Bi F F Bi O O Bi F", "substrate_atoms": 64, "positions_from_the_learned_potential_A": [[2.1, 2.27, 7.0], [0.0, 8.29, 6.83], [8.4, 0.09, 9.67], [2.1, 2.0, 9.79], [2.1, 2.1, 12.81], [0.0, 0.0, 12.81], [0.0, 0.0, 15.78], [2.1, 2.1, 15.78], [2.1, 2.1, 18.75], [0.0, 0.0, 18.75], [0.0, 0.0, 21.73], [2.1, 2.1, 21.73], [2.06, 1.99, 24.83], [0.0, 0.08, 24.69], [8.39, 8.26, 27.86], [2.07, 2.18, 27.65], [2.1, 6.47, 7.0], [0.0, 4.08, 6.83], [8.4, 4.3, 9.67], [2.1, 6.2, 9.79], [2.1, 6.31, 12.81], [0.0, 4.2, 12.81], [0.0, 4.2, 15.78], [2.1, 6.31, 15.78], [2.1, 6.31, 18.75], [0.0, 4.2, 18.75], [0.0, 4.2, 21.73], [2.1, 6.31, 21.73], [2.09, 6.24, 24.86], [0.0, 4.3, 24.74], [0.01, 4.04, 27.51], [2.11, 6.39, 27.71], [6.31, 2.27, 7.0], [4.2, 8.29, 6.83], [4.2, 0.09, 9.67], [6.31, 2.0, 9.79], [6.31, 2.1, 12.81], [4.2, 0.0, 12.81], [4.2, 0.0, 15.78], [6.31, 2.1, 15.78], [6.31, 2.1, 18.75], [4.2, 0.0, 18.75], [4.2, 0.0, 21.73], [6.31, 2.1, 21.73], [6.33, 1.96, 24.85], [4.2, 0.08, 24.77], [4.2, 8.21, 27.54], [6.35, 2.16, 27.66], [6.31, 6.47, 7.0], [4.2, 4.08, 6.83], [4.2, 4.3, 9.67], [6.31, 6.2, 9.79], [6.31, 6.31, 12.81], [4.2, 4.2, 12.81], [4.2, 4.2, 15.78], [6.31, 6.31, 15.78], [6.31, 6.31, 18.75], [4.2, 4.2, 18.75], [4.2, 4.2, 21.73], [6.31, 6.31, 21.73], [6.33, 6.23, 24.85], [4.21, 4.3, 24.83], [4.21, 3.99, 27.59], [6.32, 6.39, 27.69], [5.32, 0.9, 46.93], [8.27, 8.36, 46.1], [7.28, 1.67, 44.8], [6.44, 7.56, 44.8], [5.66, 0.83, 43.52], [7.97, 8.39, 42.65], [5.57, 0.83, 40.8], [8.1, 8.4, 39.95], [7.25, 1.67, 38.66], [6.41, 7.56, 38.66], [5.57, 0.83, 37.38], [8.09, 8.4, 36.53], [5.65, 0.98, 34.63], [8.09, 8.36, 33.77], [7.25, 1.65, 32.48], [6.4, 7.54, 32.54], [5.45, 0.73, 31.22], [8.33, 8.29, 29.89], [7.0, 5.95, 46.93], [1.54, 5.0, 46.1], [0.55, 6.72, 44.8], [8.12, 4.2, 44.8], [7.34, 5.88, 43.52], [1.25, 5.02, 42.65], [7.25, 5.87, 40.8], [1.37, 5.04, 39.95], [0.53, 6.72, 38.66], [8.09, 4.2, 38.66], [7.25, 5.88, 37.38], [1.37, 5.03, 36.53], [7.5, 5.95, 34.65], [1.32, 5.13, 33.85], [0.52, 6.71, 32.46], [8.07, 4.17, 32.57], [7.28, 5.73, 31.2], [0.96, 4.85, 30.38], [1.96, 7.63, 46.93], [4.9, 6.68, 46.1], [3.92, 8.4, 44.8], [3.07, 5.88, 44.8], [2.29, 7.56, 43.52], [4.61, 6.71, 42.65], [2.21, 7.55, 40.8], [4.73, 6.72, 39.95], [3.89, 8.4, 38.66], [3.05, 5.88, 38.66], [2.21, 7.56, 37.38], [4.73, 6.72, 36.53], [2.09, 7.36, 34.63], [4.74, 6.71, 33.78], [3.88, 8.38, 32.6], [3.06, 5.86, 32.51], [2.27, 7.6, 31.22], [4.6, 6.94, 30.47], [3.64, 4.26, 46.93], [6.58, 3.32, 46.1], [5.6, 5.03, 44.8], [4.76, 2.52, 44.8], [3.97, 4.2, 43.52], [6.29, 3.34, 42.65], [3.89, 4.19, 40.8], [6.42, 3.36, 39.95], [5.57, 5.04, 38.66], [4.73, 2.51, 38.66], [3.89, 4.2, 37.38], [6.41, 3.35, 36.53], [3.82, 3.98, 34.61], [6.36, 3.22, 33.81], [5.54, 5.02, 32.56], [4.71, 2.5, 32.48], [3.92, 4.21, 31.28], [6.49, 3.62, 30.47], [0.28, 2.58, 46.93], [3.22, 1.63, 46.1], [2.23, 3.35, 44.8], [1.39, 0.83, 44.8], [0.61, 2.51, 43.52], [2.93, 1.66, 42.65], [0.52, 2.51, 40.8], [3.05, 1.67, 39.95], [2.21, 3.35, 38.66], [1.37, 0.83, 38.66], [0.53, 2.51, 37.38], [3.05, 1.67, 36.53], [0.71, 2.48, 34.62], [2.95, 1.78, 33.83], [2.2, 3.35, 32.43], [1.36, 0.82, 32.46], [0.48, 2.58, 31.24], [3.29, 1.34, 30.43]], "relaxed_positions_A": [[2.1, 2.27, 7.0], [0.0, 8.29, 6.83], [8.4, 0.09, 9.67], [2.1, 2.0, 9.79], [2.1, 2.1, 12.81], [0.0, 0.0, 12.81], [0.0, 0.0, 15.78], [2.1, 2.1, 15.78], [2.1, 2.1, 18.75], [0.0, 0.0, 18.75], [0.0, 0.0, 21.73], [2.1, 2.1, 21.73], [2.08, 1.94, 24.86], [0.0, -0.01, 24.73], [8.4, 8.19, 27.56], [2.09, 2.11, 27.67], [2.1, 6.47, 7.0], [0.0, 4.08, 6.83], [8.4, 4.3, 9.67], [2.1, 6.2, 9.79], [2.1, 6.31, 12.81], [0.0, 4.2, 12.81], [0.0, 4.2, 15.78], [2.1, 6.31, 15.78], [2.1, 6.31, 18.75], [0.0, 4.2, 18.75], [0.0, 4.2, 21.73], [2.1, 6.31, 21.73], [2.1, 6.16, 24.86], [0.0, 4.2, 24.72], [0.0, 4.01, 27.47], [2.11, 6.3, 27.69], [6.31, 2.27, 7.0], [4.2, 8.29, 6.83], [4.2, 0.09, 9.67], [6.31, 2.0, 9.79], [6.31, 2.1, 12.81], [4.2, 0.0, 12.81], [4.2, 0.0, 15.78], [6.31, 2.1, 15.78], [6.31, 2.1, 18.75], [4.2, 0.0, 18.75], [4.2, 0.0, 21.73], [6.31, 2.1, 21.73], [6.31, 1.92, 24.87], [4.2, -0.01, 24.74], [4.2, 8.17, 27.49], [6.31, 2.08, 27.67], [6.31, 6.47, 7.0], [4.2, 4.08, 6.83], [4.2, 4.3, 9.67], [6.31, 6.2, 9.79], [6.31, 6.31, 12.81], [4.2, 4.2, 12.81], [4.2, 4.2, 15.78], [6.31, 6.31, 15.78], [6.31, 6.31, 18.75], [4.2, 4.2, 18.75], [4.2, 4.2, 21.73], [6.31, 6.31, 21.73], [6.32, 6.15, 24.85], [4.21, 4.2, 24.74], [4.21, 3.97, 27.48], [6.31, 6.3, 27.67], [5.32, 0.87, 46.92], [8.27, 8.33, 46.09], [7.28, 1.64, 44.79], [6.44, 7.53, 44.79], [5.66, 0.81, 43.51], [7.97, 8.36, 42.64], [5.57, 0.8, 40.79], [8.1, 8.37, 39.94], [7.25, 1.64, 38.65], [6.41, 7.53, 38.65], [5.57, 0.81, 37.37], [8.09, 8.37, 36.52], [5.64, 0.91, 34.68], [8.07, 8.36, 33.8], [7.25, 1.64, 32.51], [6.41, 7.53, 32.54], [5.45, 0.68, 31.23], [8.31, 8.23, 30.33], [7.0, 5.92, 46.92], [1.54, 4.97, 46.09], [0.55, 6.69, 44.79], [8.12, 4.17, 44.79], [7.34, 5.85, 43.51], [1.25, 5.0, 42.64], [7.25, 5.85, 40.79], [1.37, 5.01, 39.94], [0.53, 6.69, 38.65], [8.09, 4.17, 38.65], [7.25, 5.85, 37.37], [1.37, 5.01, 36.52], [7.27, 5.89, 34.67], [1.38, 5.04, 33.82], [0.53, 6.68, 32.54], [8.09, 4.17, 32.59], [7.33, 5.79, 31.21], [1.01, 4.87, 30.41], [1.96, 7.6, 46.92], [4.9, 6.65, 46.09], [3.92, 8.37, 44.79], [3.07, 5.85, 44.79], [2.29, 7.53, 43.51], [4.61, 6.68, 42.64], [2.21, 7.53, 40.79], [4.73, 6.69, 39.94], [3.89, 8.37, 38.65], [3.05, 5.85, 38.65], [2.21, 7.53, 37.37], [4.73, 6.69, 36.52], [2.2, 7.42, 34.67], [4.74, 6.67, 33.8], [3.88, 8.37, 32.6], [3.06, 5.83, 32.49], [2.18, 7.61, 31.22], [4.64, 6.98, 30.42], [3.64, 4.24, 46.92], [6.58, 3.29, 46.09], [5.6, 5.01, 44.79], [4.76, 2.49, 44.79], [3.97, 4.17, 43.51], [6.29, 3.32, 42.64], [3.89, 4.16, 40.79], [6.42, 3.33, 39.94], [5.57, 5.01, 38.65], [4.73, 2.49, 38.65], [3.89, 4.17, 37.37], [6.41, 3.32, 36.52], [3.85, 4.12, 34.65], [6.39, 3.27, 33.8], [5.55, 5.0, 32.51], [4.7, 2.48, 32.49], [3.91, 4.18, 31.3], [6.65, 3.55, 30.43], [0.28, 2.56, 46.92], [3.22, 1.61, 46.09], [2.23, 3.33, 44.79], [1.39, 0.81, 44.79], [0.61, 2.49, 43.51], [2.93, 1.63, 42.64], [0.52, 2.48, 40.79], [3.05, 1.65, 39.94], [2.21, 3.33, 38.65], [1.37, 0.81, 38.65], [0.53, 2.49, 37.37], [3.05, 1.64, 36.52], [0.6, 2.47, 34.68], [2.99, 1.68, 33.81], [2.2, 3.32, 32.46], [1.36, 0.81, 32.52], [0.43, 2.55, 31.24], [3.25, 1.32, 30.45]], "largest_force_eV_per_A": 0.18}, "notes_on_the_results": {"warnings": ["Spin–orbit coupling may close or invert GeTe's gap, so its edges may be out by a few tenths of an eV.", "The comparison with measurements had no search of the whole zone, and took every spin–orbit shift from r²SCAN, so it doesn't test how the edges of GeTe and BiOF are found here."]}, "run_times": ["structure search with the learned potential PET-MAD and D3 (154 atoms): 481 s on 16 vCPUs (AMD EPYC).", "r²SCAN+rVV10 potentials and edges of a bulk crystal in our DFT code, 2 runs (2 to 6 atoms): 3 to 4 s each on 16 vCPUs (AMD EPYC).", "HSE06 band edges of a bulk crystal in our DFT code, 2 runs (2 to 6 atoms): 5 to 6 s each on 16 vCPUs (AMD EPYC).", "r²SCAN+rVV10 relaxation of a slab in our DFT code, 3 runs (64 to 154 atoms): 84 to 734 s each on 16 vCPUs (Intel Xeon).", "r²SCAN+rVV10 single point of a slab in our DFT code (154 atoms): 198 s on 60 vCPUs (Intel Xeon).", "r²SCAN+rVV10 single point of a slab in our DFT code, 2 runs (64 to 90 atoms): 105 to 232 s each on 16 vCPUs (Intel Xeon).", "HSE06 band edges of GeTe, at listed points and over the zone, in our DFT code (2 atoms): 10 s on 16 vCPUs (AMD EPYC).", "HSE06 band edges of GeTe over the zone, without and with spin–orbit coupling, each started from r²SCAN, in our DFT code (2 atoms): 27 s on 16 vCPUs (Intel Xeon).", "HSE06 band edges of BiOF, at listed points and over the zone, in our DFT code (6 atoms): 12 s on 16 vCPUs (AMD EPYC).", "HSE06 band edges of BiOF over the zone, without and with spin–orbit coupling, each started from r²SCAN, in our DFT code (6 atoms): 38 s on 16 vCPUs (Intel Xeon)."]}